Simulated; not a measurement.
{"material": "C2/m TaAs₂(20-1) on P-4m2 AlInAs₂(100) [zincblende (110)]", "family": "metals on semiconductors and insulators", "design": {"substrate": "AlInAs2", "film": "TaAs2", "fit": 1}, "method": "One abrupt interface between two stoichiometric slabs in vacuum, at 0 K, with the film strained to the substrate. Indices are on the axes of each space group's standard setting. Each crystal was relaxed beforehand in r²SCAN+rVV10 in VASP. The learned potential PET-MAD ranked its faces and endings, and with D3 chose the arrangement, and but for magnetic metals and some other magnets set the film's thinning and inner displacements and each slab's far face, which DFT holds as they are. r²SCAN+rVV10 in our DFT code (PAW, 480 eV, dipole correction) relaxed up to 6 Å on each side of the interface, and the same atoms of each slab alone, for up to three pairs of endings. The values are those of the pair with the highest work of separation less the cost of its two cuts, which is the potential's less what the bare slabs gain in DFT. Band edges are those of the unstrained bulk crystals in HSE06, plus any spin–orbit shift from r²SCAN in VASP, lined up by the atoms' potentials in each slab's middle, and followed to the interface along any field there.", "check_against_measurements": {"summary": "The barriers were compared with published measurements on 249 pairs, whatever face was measured and with a pair's two barriers related by its measured gap, and were 0.45 eV off for electrons and 0.53 for holes (root mean square), with the largest misses on wide gaps. Their differences between two substrates under one metal beat predicting none, though for electrons only narrowly without the gaps of over 5 eV, but those between two metals on one substrate didn't: they were 0.44 eV off against 0.38, though 70% of those measured at 0.2 eV or more had the right sign. The works were compared with those of 62 pairs, mostly from liquid drops on ceramics or glass and then raised by 28% (the median by which the solid metals' calculated surface energies exceed their liquids' measured surface tensions), and were 0.76 J/m² too high on average, most of all on nitrides, SiC and diamond, and their differences were worse than predicting none (1.04 against 0.54 J/m²). The dipole is unchecked. Where two metals' barriers were calculated to differ by 0.65 eV or more, the measured difference was typically a third of that, so a ranking of metals is the calculation's, and may not hold in real contacts. The 25 electron barriers that were calculated at 0.6 eV or less, with 1.5 eV or more for holes, were 0.5 eV too low on average. About a fifth of the library was added after this comparison: most of its magnets, ordered alloys and semimetals, every crystal of over 24 atoms, and those with Pr, Nd or a noble gas. Eleven electron barriers with those metals, seven of them Cr's, were then 0.77 eV off, or 0.43 without Cr on BN, which was 2.2 eV too low. Three more were stopped unfinished.", "properties": {"electron barrier": {"bar": "missed, with an error in a change of substrate of 0.63 eV, against a bar of 0.40 and 1.31 for predicting no change", "least_change_taken_as_resolved": "0.65 eV"}, "hole barrier": {"bar": "missed, with an error in a change of substrate of 0.80 eV, against a bar of 0.40 and 1.71 for predicting no change", "least_change_taken_as_resolved": "0.8 eV"}}, "failed": {"a barrier's change between two metals on one substrate": "an error of 0.44 eV, against a bar of 0.40 and 0.38 for predicting no change", "work of separation": "an error in a change of 1.04 J/m², against a bar of 0.45 and 0.54 for predicting no change"}}, "known_limit": "Against measurements of liquid metals on crystals with a gap, this method's works of separation did worse than predicting no change. They are those of ideal, clean faces, and can be many times the measured ones, above all on diamond, SiC and nitrides.", "warnings": ["Under this face, AlInAs₂'s ordered cell has planes with unlike shares of In and Al, where a random alloy's are alike. So its bare levels and the values belong to this ordering and ending, and needn't be the alloy's.", "AlInAs₂ is a small ordered cell, which stands for a crystal whose mixed atoms are usually disordered. Its gap and band edges may differ from a random one's by a few tenths of an eV.", "Nothing tests how far the two crystals would react in time, or whether this interface could be grown. Other faces, endings or oxygen contents can give very different values."], "caution": "Some of these results are doubtful; see the notes after them.", "substrate": {"formula": "AlInAs2", "space_group": "P-4m2", "lattice_lengths_A": [4.14, 4.14, 5.898], "face": "(100)", "cells_in_the_ending": 1, "outer_planes_before_relaxing": "AlAs, InAs at 2.1 Å", "on_the_relaxed_bare_face": "each element's outermost atom lies at a depth of 0.0 Å for As, 0.8 Å for Al and 2.2 Å for In", "hse06_gap_eV": 1.4, "r2scan_rvv10_gap_without_spin_orbit_coupling_eV": 1.22, "spin_orbit_coupling_included": true, "bare_ionisation_energy_eV": 5.44, "bare_electron_affinity_eV": 4.04}, "film": {"formula": "TaAs2", "space_group": "C2/m", "lattice_lengths_A": [9.348, 3.406, 7.78], "face": "(20-1)", "cells_in_the_ending": 1, "outer_planes_before_relaxing": "As₂, Ta at 0.8 Å, Ta at 1.9 Å, As₂ at 2.6 Å", "on_the_relaxed_bare_face": "each element's outermost atom lies at a depth of 0.0 Å for As and 0.9 Å for Ta", "note": "The lattice lengths are the unstrained crystal's, and the bare levels the strained film's.", "bare_work_function_eV": 5.07}, "fit": "5 cells of TaAs₂(20-1) on 5 of AlInAs₂(100), with [1-12] along [011], in 122.1 Å² and 210 atoms; the film is strained by +4.0% and +1.4% in the plane and −0.9% along its normal", "values": {"electron_barrier_eV": 0.38, "hole_barrier_eV": 1.02, "work_of_separation_J_per_m2": 1.1, "shortest_distance_across_A": 2.41, "interface_dipole_eV": 0.65}, "standard_errors": {}, "definitions": {"electron_barrier_eV": "The substrate's conduction edge less the Fermi level.", "hole_barrier_eV": "The Fermi level less the substrate's valence edge.", "work_of_separation_J_per_m2": "The energy to part the interface into two relaxed slabs, with the film still strained.", "shortest_distance_across_A": "The shortest distance between an atom of the substrate and one of the film.", "interface_dipole_eV": "How far joining raises the film's levels against the substrate's, from where a common vacuum level puts them."}, "search": ["the learned potential PET-MAD, with D3's dispersion, relaxed 32 placings of 2 pairs of endings, and has a work of separation of 1.22 J/m² for this one", "AlInAs₂ ends, before relaxing and in one cell of its face, in AlAs, InAs at 2.1 Å", "TaAs₂ ends, before relaxing and in one cell of its face, in As₂, Ta at 0.8 Å, Ta at 1.9 Å, As₂ at 2.6 Å", "AlInAs₂'s indices are on its ordered cell's axes, and its (100) is the (110) face of its parent zincblende"], "other_endings": ["in the same DFT with AlInAs₂ ending in InAs, AlAs at 2.1 Å, which ranks 0.20 J/m² behind: electron barrier 0.66 eV, hole barrier 0.74 eV, dipole +0.48 eV and work of separation 0.91 J/m², with a bare ionisation energy of 5.33 eV for AlInAs₂ and As–As nearest across (its joined cell's furthest atom, of In, moved 0.58 Å)"], "bonding": "shortest distance across 2.41 Å (As–As, the film's atom first); contacts within 1.17 times their covalent radii and 0.7 Å of both atoms' shortest: As–As 2.5 per nm² at 2.41–2.59 Å, As–Al 4.1 per nm² at 2.42–2.52 Å, Ta–As 1.6 per nm² at 2.76–2.90 Å", "structure": {"cell_A": [[4.14, 5.898, 0.0], [-12.419, 11.796, 0.0], [0.0, 0.0, 50.4]], "symbols": "In As Al As In As Al As In As Al As In As Al As In As Al As In As Al As In As Al As In As Al As In As Al As In As Al As In As Al As In As Al As In As Al As In As Al As In As Al As In As Al As In As Al As In As Al As In As Al As In As Al As In As Al As In As Al As In As Al As In As Al As In As Al As In As Al As In As Al As In As Al As In As Al As In As Al As As As Ta Ta As As As As Ta Ta As As As As Ta Ta As As As As Ta Ta As As As As Ta Ta As As As As Ta Ta As As As As Ta Ta As As As As Ta Ta As As As As Ta Ta As As As As Ta Ta As As As As Ta Ta As As As As Ta Ta As As As As Ta Ta As As As As Ta Ta As As As As Ta Ta As As", "substrate_atoms": 120, "positions_from_the_learned_potential_A": [[-8.28, 11.36, 7.41], [-10.35, 9.97, 6.76], [-6.21, 14.74, 8.94], [-8.28, 13.4, 9.0], [-8.28, 11.78, 11.1], [-10.35, 10.16, 11.06], [-6.21, 14.75, 13.14], [-8.28, 13.4, 13.14], [-8.28, 11.8, 15.21], [-10.35, 10.2, 15.21], [-6.21, 14.75, 17.28], [-8.28, 13.4, 17.28], [-8.28, 11.8, 19.35], [-10.35, 10.2, 19.35], [-6.21, 14.75, 21.42], [-8.28, 13.4, 21.42], [-8.28, 11.8, 23.49], [-10.35, 10.2, 23.49], [-6.17, 14.71, 25.51], [-8.24, 13.39, 25.61], [-8.31, 11.89, 27.78], [-10.32, 10.28, 27.47], [-6.24, 14.81, 29.44], [-8.33, 13.62, 29.82], [-4.14, 5.46, 7.41], [-2.07, 9.97, 6.76], [-2.07, 8.85, 8.94], [-4.14, 7.5, 9.0], [-4.14, 5.88, 11.1], [-2.07, 10.16, 11.06], [-2.07, 8.85, 13.14], [-4.14, 7.5, 13.14], [-4.14, 5.9, 15.21], [-2.07, 10.2, 15.21], [-2.07, 8.85, 17.28], [-4.14, 7.5, 17.28], [-4.14, 5.9, 19.35], [-2.07, 10.2, 19.35], [-2.07, 8.85, 21.42], [-4.14, 7.5, 21.42], [-4.14, 5.9, 23.49], [-2.07, 10.2, 23.49], [-2.08, 8.87, 25.55], [-4.14, 7.51, 25.6], [-4.06, 5.91, 27.69], [-2.01, 10.27, 27.59], [-1.83, 8.9, 29.59], [-4.07, 7.8, 29.54], [-4.14, 11.36, 7.41], [-6.21, 9.97, 6.76], [-6.21, 8.85, 8.94], [-4.14, 13.4, 9.0], [-4.14, 11.78, 11.1], [-6.21, 10.16, 11.06], [-6.21, 8.85, 13.14], [-4.14, 13.4, 13.14], [-4.14, 11.8, 15.21], [-6.21, 10.2, 15.21], [-6.21, 8.85, 17.28], [-4.14, 13.4, 17.28], [-4.14, 11.8, 19.35], [-6.21, 10.2, 19.35], [-6.21, 8.85, 21.42], [-4.14, 13.4, 21.42], [-4.14, 11.8, 23.49], [-6.21, 10.2, 23.49], [-6.27, 8.81, 25.55], [-4.16, 13.31, 25.63], [-4.24, 11.64, 27.71], [-6.36, 10.14, 27.63], [-6.48, 8.62, 29.54], [-4.46, 13.22, 29.76], [-8.28, 17.25, 7.41], [2.07, 4.08, 6.76], [-10.35, 14.74, 8.94], [0.0, 1.6, 9.0], [-8.28, 17.68, 11.1], [2.07, 4.27, 11.06], [2.07, 2.95, 13.14], [-0.0, 1.6, 13.14], [0.0, 0.0, 15.21], [2.07, 4.3, 15.21], [2.07, 2.95, 17.28], [-0.0, 1.6, 17.28], [0.0, 0.0, 19.35], [2.07, 4.3, 19.35], [2.07, 2.95, 21.42], [-0.0, 1.6, 21.42], [0.0, 0.0, 23.49], [2.07, 4.3, 23.49], [-10.28, 14.74, 25.51], [0.02, 1.69, 25.52], [-12.3, 11.92, 27.58], [2.17, 4.45, 27.43], [2.22, 3.35, 29.56], [0.36, 1.72, 29.7], [-0.0, 5.46, 7.41], [-2.07, 4.08, 6.76], [-2.07, 2.95, 8.94], [0.0, 7.5, 9.0], [0.0, 5.88, 11.1], [-2.07, 4.27, 11.06], [-2.07, 2.95, 13.14], [-0.0, 7.5, 13.14], [0.0, 5.9, 15.21], [-2.07, 4.3, 15.21], [-2.07, 2.95, 17.28], [-0.0, 7.5, 17.28], [0.0, 5.9, 19.35], [-2.07, 4.3, 19.35], [-2.07, 2.95, 21.42], [-0.0, 7.5, 21.42], [0.0, 5.9, 23.49], [-2.07, 4.3, 23.49], [-2.11, 2.91, 25.54], [-0.05, 7.48, 25.57], [-0.08, 5.69, 27.49], [-2.13, 4.11, 27.71], [-2.02, 2.55, 29.65], [-0.04, 7.18, 29.58], [-7.04, 8.61, 43.64], [-5.74, 12.14, 43.42], [-4.72, 9.76, 42.78], [-4.9, 14.18, 41.79], [-3.93, 11.75, 41.21], [-6.69, 9.54, 40.92], [-8.92, 8.53, 39.06], [-4.21, 11.06, 38.84], [-6.56, 9.8, 38.25], [-3.44, 13.03, 37.18], [-5.79, 11.78, 36.59], [-5.2, 8.42, 36.39], [-7.44, 7.41, 34.55], [-6.03, 11.11, 34.18], [-5.01, 8.66, 33.73], [-5.12, 13.08, 32.55], [-4.17, 10.67, 32.07], [-6.91, 8.52, 31.93], [-3.73, 7.43, 43.64], [-2.43, 10.96, 43.42], [-1.41, 8.58, 42.78], [-5.73, 7.11, 41.79], [-4.76, 4.67, 41.21], [-3.38, 8.36, 40.92], [-5.61, 7.35, 39.06], [-0.9, 9.88, 38.84], [-3.25, 8.62, 38.25], [-4.27, 5.96, 37.18], [-2.48, 10.6, 36.59], [-1.89, 7.22, 36.35], [-4.14, 6.19, 34.54], [-2.72, 9.91, 34.26], [-1.78, 7.52, 33.6], [-6.12, 6.04, 32.74], [-1.05, 9.61, 31.82], [-3.86, 7.09, 31.83], [-0.42, 6.25, 43.64], [-3.26, 3.88, 43.42], [1.9, 7.4, 42.78], [-2.42, 5.93, 41.79], [-1.45, 3.49, 41.21], [-0.06, 7.19, 40.92], [-2.3, 6.17, 39.06], [-1.73, 2.8, 38.84], [0.06, 7.44, 38.25], [-0.95, 4.78, 37.18], [-3.31, 3.52, 36.59], [1.42, 6.03, 36.34], [-0.84, 5.05, 34.5], [0.54, 8.71, 34.26], [1.53, 6.29, 33.61], [-2.84, 4.83, 32.68], [-1.85, 2.52, 32.06], [-0.49, 6.0, 31.76], [2.89, 5.07, 43.64], [0.05, 2.7, 43.42], [-11.34, 12.12, 42.78], [0.89, 4.75, 41.79], [-10.56, 14.11, 41.21], [3.25, 6.01, 40.92], [1.01, 4.99, 39.06], [-10.84, 13.42, 38.84], [3.38, 6.26, 38.25], [2.36, 3.6, 37.18], [0.01, 2.34, 36.59], [-7.7, 16.63, 36.34], [2.47, 3.83, 34.47], [-0.25, 1.62, 34.26], [-7.64, 16.87, 33.59], [0.49, 3.66, 32.67], [-11.04, 13.02, 31.98], [2.74, 4.73, 31.61], [-6.21, 15.69, 43.64], [-9.06, 13.31, 43.42], [-8.03, 10.94, 42.78], [-8.22, 15.36, 41.79], [-7.24, 12.93, 41.21], [-10.0, 10.72, 40.92], [-8.1, 15.61, 39.06], [-7.53, 12.24, 38.84], [-9.87, 10.98, 38.25], [-6.75, 14.21, 37.18], [-9.1, 12.96, 36.59], [-8.53, 9.59, 36.36], [-6.62, 14.46, 34.45], [-9.41, 12.26, 34.23], [-8.4, 9.86, 33.65], [-8.59, 14.17, 32.56], [-7.42, 11.87, 31.99], [-6.2, 15.52, 31.77]], "relaxed_positions_A": [[-8.28, 11.36, 7.41], [-10.35, 9.97, 6.76], [-6.21, 14.74, 8.94], [-8.28, 13.4, 9.0], [-8.28, 11.78, 11.1], [-10.35, 10.16, 11.06], [-6.21, 14.75, 13.14], [-8.28, 13.4, 13.14], [-8.28, 11.8, 15.21], [-10.35, 10.2, 15.21], [-6.21, 14.75, 17.28], [-8.28, 13.4, 17.28], [-8.28, 11.8, 19.35], [-10.35, 10.2, 19.35], [-6.21, 14.75, 21.42], [-8.28, 13.4, 21.42], [-8.28, 11.8, 23.49], [-10.35, 10.2, 23.49], [-6.17, 14.74, 25.53], [-8.23, 13.38, 25.62], [-8.26, 11.96, 27.87], [-10.29, 10.37, 27.45], [-6.25, 14.9, 29.42], [-8.35, 13.76, 29.8], [-4.14, 5.46, 7.41], [-2.07, 9.97, 6.76], [-2.07, 8.85, 8.94], [-4.14, 7.5, 9.0], [-4.14, 5.88, 11.1], [-2.07, 10.16, 11.06], [-2.07, 8.85, 13.14], [-4.14, 7.5, 13.14], [-4.14, 5.9, 15.21], [-2.07, 10.2, 15.21], [-2.07, 8.85, 17.28], [-4.14, 7.5, 17.28], [-4.14, 5.9, 19.35], [-2.07, 10.2, 19.35], [-2.07, 8.85, 21.42], [-4.14, 7.5, 21.42], [-4.14, 5.9, 23.49], [-2.07, 10.2, 23.49], [-2.1, 8.87, 25.56], [-4.15, 7.49, 25.61], [-4.07, 5.9, 27.72], [-2.03, 10.26, 27.6], [-1.87, 8.88, 29.62], [-4.1, 7.77, 29.57], [-4.14, 11.36, 7.41], [-6.21, 9.97, 6.76], [-6.21, 8.85, 8.94], [-4.14, 13.4, 9.0], [-4.14, 11.78, 11.1], [-6.21, 10.16, 11.06], [-6.21, 8.85, 13.14], [-4.14, 13.4, 13.14], [-4.14, 11.8, 15.21], [-6.21, 10.2, 15.21], [-6.21, 8.85, 17.28], [-4.14, 13.4, 17.28], [-4.14, 11.8, 19.35], [-6.21, 10.2, 19.35], [-6.21, 8.85, 21.42], [-4.14, 13.4, 21.42], [-4.14, 11.8, 23.49], [-6.21, 10.2, 23.49], [-6.27, 8.81, 25.56], [-4.16, 13.31, 25.63], [-4.25, 11.65, 27.72], [-6.37, 10.14, 27.63], [-6.52, 8.64, 29.56], [-4.53, 13.24, 29.73], [-8.28, 17.25, 7.41], [2.07, 4.08, 6.76], [-10.35, 14.74, 8.94], [0.0, 1.6, 9.0], [-8.28, 17.68, 11.1], [2.07, 4.27, 11.06], [2.07, 2.95, 13.14], [0.0, 1.6, 13.14], [0.0, 0.0, 15.21], [2.07, 4.3, 15.21], [2.07, 2.95, 17.28], [0.0, 1.6, 17.28], [0.0, 0.0, 19.35], [2.07, 4.3, 19.35], [2.07, 2.95, 21.42], [0.0, 1.6, 21.42], [0.0, 0.0, 23.49], [2.07, 4.3, 23.49], [-10.25, 14.76, 25.53], [0.04, 1.71, 25.51], [-12.28, 12.0, 27.62], [2.17, 4.56, 27.38], [2.23, 3.47, 29.51], [0.37, 1.84, 29.77], [-0.0, 5.46, 7.41], [-2.07, 4.08, 6.76], [-2.07, 2.95, 8.94], [0.0, 7.5, 9.0], [0.0, 5.88, 11.1], [-2.07, 4.27, 11.06], [-2.07, 2.95, 13.14], [0.0, 7.5, 13.14], [0.0, 5.9, 15.21], [-2.07, 4.3, 15.21], [-2.07, 2.95, 17.28], [0.0, 7.5, 17.28], [0.0, 5.9, 19.35], [-2.07, 4.3, 19.35], [-2.07, 2.95, 21.42], [0.0, 7.5, 21.42], [0.0, 5.9, 23.49], [-2.07, 4.3, 23.49], [-2.11, 2.91, 25.55], [-0.07, 7.48, 25.55], [-0.12, 5.71, 27.47], [-2.15, 4.1, 27.7], [-2.09, 2.58, 29.7], [-0.06, 7.15, 29.6], [-7.01, 8.51, 43.66], [-5.72, 12.03, 43.44], [-4.69, 9.66, 42.8], [-4.88, 14.08, 41.81], [-3.9, 11.64, 41.23], [-6.66, 9.44, 40.94], [-8.9, 8.42, 39.08], [-4.19, 10.95, 38.86], [-6.53, 9.69, 38.27], [-3.41, 12.93, 37.2], [-5.76, 11.67, 36.61], [-5.19, 8.29, 36.41], [-7.43, 7.32, 34.55], [-6.0, 11.02, 34.17], [-5.02, 8.57, 33.75], [-5.15, 12.99, 32.55], [-4.16, 10.57, 31.92], [-6.89, 8.38, 31.94], [-3.7, 7.33, 43.66], [-2.4, 10.85, 43.44], [-1.38, 8.48, 42.8], [-5.7, 7.0, 41.81], [-4.73, 4.56, 41.23], [-3.35, 8.26, 40.94], [-5.58, 7.24, 39.08], [-0.87, 9.77, 38.86], [-3.22, 8.51, 38.27], [-4.24, 5.85, 37.2], [-2.45, 10.49, 36.61], [-1.87, 7.11, 36.37], [-4.1, 6.12, 34.53], [-2.75, 9.85, 34.27], [-1.77, 7.43, 33.62], [-6.11, 5.93, 32.73], [-1.05, 9.5, 31.87], [-3.84, 7.0, 31.85], [-0.39, 6.15, 43.66], [-3.23, 3.77, 43.44], [1.93, 7.3, 42.8], [-2.39, 5.82, 41.81], [-1.42, 3.38, 41.23], [-0.04, 7.08, 40.94], [-2.27, 6.06, 39.08], [-1.7, 2.69, 38.86], [0.09, 7.33, 38.27], [-0.93, 4.67, 37.2], [-3.28, 3.41, 36.61], [1.43, 5.91, 36.36], [-0.81, 4.97, 34.48], [0.57, 8.64, 34.28], [1.53, 6.18, 33.63], [-2.8, 4.73, 32.68], [-1.86, 2.42, 32.11], [-0.46, 5.94, 31.78], [2.92, 4.97, 43.66], [0.08, 2.59, 43.44], [-11.32, 12.02, 42.8], [0.92, 4.64, 41.81], [-10.53, 14.0, 41.23], [3.28, 5.9, 40.94], [1.04, 4.88, 39.08], [-10.81, 13.31, 38.86], [3.4, 6.15, 38.27], [2.39, 3.49, 37.2], [0.03, 2.23, 36.61], [-7.68, 16.52, 36.36], [2.49, 3.74, 34.47], [-0.21, 1.53, 34.25], [-7.61, 16.75, 33.59], [0.54, 3.55, 32.63], [-10.97, 12.9, 32.0], [2.8, 4.69, 31.64], [-6.19, 15.58, 43.66], [-9.03, 13.21, 43.44], [-8.01, 10.84, 42.8], [-8.19, 15.26, 41.81], [-7.22, 12.82, 41.23], [-9.97, 10.62, 40.94], [-8.07, 15.5, 39.08], [-7.5, 12.13, 38.86], [-9.84, 10.87, 38.27], [-6.72, 14.11, 37.2], [-9.07, 12.85, 36.61], [-8.5, 9.47, 36.39], [-6.61, 14.34, 34.47], [-9.3, 12.14, 34.22], [-8.35, 9.74, 33.69], [-8.53, 14.04, 32.54], [-7.44, 11.64, 31.87], [-6.17, 15.42, 31.81]], "largest_force_eV_per_A": 0.055}, "notes_on_the_results": {"warnings": ["TaAs₂ has few states at its Fermi level, which its faces, strain or doping can therefore move, and it's calculated without spin–orbit coupling."]}, "run_times": ["structure search with the learned potential PET-MAD and D3 (210 atoms): 374 s on 16 vCPUs (AMD EPYC).", "r²SCAN+rVV10 potentials and edges of a bulk crystal in our DFT code (4 atoms): 4 s on 16 vCPUs (AMD EPYC).", "HSE06 band edges of a bulk crystal in our DFT code (4 atoms): 7 s on 16 vCPUs (AMD EPYC).", "r²SCAN+rVV10 relaxation of a slab in our DFT code, 5 runs (90 to 210 atoms): 102 to 1,807 s each on 16 vCPUs (AMD EPYC).", "r²SCAN+rVV10 single point of a slab in our DFT code, 4 runs (120 to 210 atoms): 426 to 1,328 s each on 60 vCPUs (AMD EPYC, Intel Xeon).", "r²SCAN+rVV10 single point of a slab in our DFT code (90 atoms): 226 s on 16 vCPUs (AMD EPYC)."]}